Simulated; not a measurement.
{"material": "Pm-3m Ba₃SnO(110) on R3m BaTiO₃(11-20)", "family": "metals on semiconductors and insulators", "design": {"substrate": "BaTiO3 R3m", "film": "Ba3SnO", "fit": 1}, "method": "One abrupt interface between two stoichiometric slabs in vacuum, at 0 K, with the film strained to the substrate. Indices are on the axes of each space group's standard setting. Each crystal was relaxed beforehand in r²SCAN+rVV10 in VASP. The learned potential PET-MAD ranked its faces and endings, and with D3 chose the arrangement, and but for magnetic metals and some other magnets set the film's thinning and inner displacements and each slab's far face, which DFT holds as they are. r²SCAN+rVV10 in our DFT code (PAW, 480 eV, dipole correction) relaxed up to 6 Å on each side of the interface, and the same atoms of each slab alone, for up to three pairs of endings. The values are those of the pair with the highest work of separation less the cost of its two cuts, which is the potential's less what the bare slabs gain in DFT. Band edges are those of the unstrained bulk crystals in HSE06, plus any spin–orbit shift from r²SCAN in VASP, lined up by the atoms' potentials in each slab's middle, and followed to the interface along any field there.", "check_against_measurements": {"summary": "The barriers were compared with published measurements on 249 pairs, whatever face was measured and with a pair's two barriers related by its measured gap, and were 0.45 eV off for electrons and 0.53 for holes (root mean square), with the largest misses on wide gaps. Their differences between two substrates under one metal beat predicting none, though for electrons only narrowly without the gaps of over 5 eV, but those between two metals on one substrate didn't: they were 0.44 eV off against 0.38, though 70% of those measured at 0.2 eV or more had the right sign. The works were compared with those of 62 pairs, mostly from liquid drops on ceramics or glass and then raised by 28% (the median by which the solid metals' calculated surface energies exceed their liquids' measured surface tensions), and were 0.76 J/m² too high on average, most of all on nitrides, SiC and diamond, and their differences were worse than predicting none (1.04 against 0.54 J/m²). The dipole is unchecked. Where two metals' barriers were calculated to differ by 0.65 eV or more, the measured difference was typically a third of that, so a ranking of metals is the calculation's, and may not hold in real contacts. The 25 electron barriers that were calculated at 0.6 eV or less, with 1.5 eV or more for holes, were 0.5 eV too low on average. About a fifth of the library was added after this comparison: most of its magnets, ordered alloys and semimetals, every crystal of over 24 atoms, and those with Pr, Nd or a noble gas. Eleven electron barriers with those metals, seven of them Cr's, were then 0.77 eV off, or 0.43 without Cr on BN, which was 2.2 eV too low. Three more were stopped unfinished.", "properties": {"electron barrier": {"bar": "missed, with an error in a change of substrate of 0.63 eV, against a bar of 0.40 and 1.31 for predicting no change", "least_change_taken_as_resolved": "0.65 eV"}, "hole barrier": {"bar": "missed, with an error in a change of substrate of 0.80 eV, against a bar of 0.40 and 1.71 for predicting no change", "least_change_taken_as_resolved": "0.8 eV"}}, "failed": {"a barrier's change between two metals on one substrate": "an error of 0.44 eV, against a bar of 0.40 and 0.38 for predicting no change", "work of separation": "an error in a change of 1.04 J/m², against a bar of 0.45 and 0.54 for predicting no change"}}, "known_limit": "Against measurements of liquid metals on crystals with a gap, this method's works of separation did worse than predicting no change. They are those of ideal, clean faces, and can be many times the measured ones, above all on diamond, SiC and nitrides.", "warnings": ["Nothing tests how far the two crystals would react in time, or whether this interface could be grown. Other faces, endings or oxygen contents can give very different values."], "caution": "Some of these results are doubtful; see the notes after them.", "substrate": {"formula": "BaTiO3", "space_group": "R3m", "lattice_lengths_A": [5.654, 5.654, 6.944], "face": "(11-20)", "cells_in_the_ending": 1, "outer_planes_before_relaxing": "O, BaTiO at 1.4 Å, O₂ at 2.8 Å (the cut goes through a plane of O₂, and leaves it partly filled, with O)", "on_the_relaxed_bare_face": "each element's outermost atom lies at a depth of 0.0 Å for O, 1.0 Å for Ba and 1.2 Å for Ti", "hse06_gap_eV": 3.67, "r2scan_rvv10_gap_without_spin_orbit_coupling_eV": 2.6, "spin_orbit_coupling_included": true, "bare_ionisation_energy_eV": 7.01, "bare_electron_affinity_eV": 3.35}, "film": {"formula": "Ba3SnO", "space_group": "Pm-3m", "lattice_lengths_A": [5.438, 5.438, 5.438], "face": "(110)", "cells_in_the_ending": 1, "outer_planes_before_relaxing": "Ba, BaSnO at 1.9 Å (the cut goes through a plane of Ba₂, and leaves it partly filled, with Ba)", "on_the_relaxed_bare_face": "each element's outermost atom lies at a depth of 0.0 Å for Ba, 1.5 Å for O and 1.6 Å for Sn", "note": "The lattice lengths are the unstrained crystal's, and the bare levels the strained film's.", "bare_work_function_eV": 1.8}, "fit": "1 cell of Ba₃SnO(110) on 2 of BaTiO₃(11-20), with [001] along [1-102], in 45.3 Å² and 85 atoms; the film is strained by +4.3% and +4.0% in the plane and −2.1% along its normal", "values": {"electron_barrier_eV": 0.18, "hole_barrier_eV": 3.48, "work_of_separation_J_per_m2": 0.76, "shortest_distance_across_A": 2.61, "interface_dipole_eV": -1.73}, "standard_errors": {"electron_barrier_eV": 0.26, "hole_barrier_eV": 0.26, "interface_dipole_eV": 0.26}, "definitions": {"electron_barrier_eV": "The substrate's conduction edge less the Fermi level.", "hole_barrier_eV": "The Fermi level less the substrate's valence edge.", "work_of_separation_J_per_m2": "The energy to part the interface into two relaxed slabs, with the film still strained.", "shortest_distance_across_A": "The shortest distance between an atom of the substrate and one of the film.", "interface_dipole_eV": "How far joining raises the film's levels against the substrate's, from where a common vacuum level puts them.", "standard_errors": "Rough allowances for tied endings, a field in a slab, charge in r²SCAN's bands or a semimetal's gap on the k-mesh. They aren't statistical, and leave out the method's own error."}, "search": ["the learned potential PET-MAD, with D3's dispersion, relaxed 32 placings, and has a work of separation of 0.75 J/m² for this one", "BaTiO₃ ends, before relaxing and in one cell of its face, in O, BaTiO at 1.4 Å, O₂ at 2.8 Å (the cut goes through a plane of O₂, and leaves it partly filled, with O)", "Ba₃SnO ends, before relaxing and in one cell of its face, in Ba, BaSnO at 1.9 Å (the cut goes through a plane of Ba₂, and leaves it partly filled, with Ba)"], "other_endings": [], "bonding": "shortest distance across 2.61 Å (Ba–O, the film's atom first); contacts within 1.17 times their covalent radii and 0.7 Å of both atoms' shortest: Ba–O 6.6 per nm² at 2.61–2.94 Å, Ba–Ba 2.2 per nm² at 4.74 Å", "structure": {"cell_A": [[0.015, 5.664, 0.0], [-8.003, 0.0, 0.0], [0.0, 0.0, 46.08]], "symbols": "O Ba Ti O O O Ba Ti O O O Ba Ti O O O Ba Ti O O O Ba Ti O O O Ba Ti O O O Ba Ti O O O Ba Ti O O O Ba Ti O O O Ba Ti O O O Ba Ti O O O Ba Ti O O O Ba Ti O O O Ba Ti O O Ba Ba Sn O Ba Ba Ba Sn O Ba Ba Ba Sn O Ba", "substrate_atoms": 70, "positions_from_the_learned_potential_A": [[-2.03, 4.23, 6.91], [-0.0, 5.64, 7.94], [-2.0, 3.03, 8.16], [-0.04, 2.67, 8.08], [-2.03, 4.16, 9.57], [-2.04, 1.24, 9.42], [0.0, 2.82, 10.94], [-1.94, 0.08, 10.88], [-0.06, 5.61, 10.88], [-2.04, 1.34, 12.3], [-2.03, 4.17, 12.34], [0.01, 5.66, 13.73], [-1.95, 2.89, 13.73], [-0.06, 2.77, 13.73], [-2.03, 4.17, 15.13], [-2.04, 1.34, 15.16], [0.0, 2.83, 16.56], [-1.96, 0.05, 16.56], [-0.05, 5.6, 16.56], [-2.04, 1.34, 17.95], [-2.03, 4.17, 17.99], [0.01, 5.66, 19.39], [-1.95, 2.89, 19.39], [-0.06, 2.77, 19.39], [-2.03, 4.18, 20.83], [-2.03, 1.34, 20.9], [-0.01, 2.78, 22.18], [-1.99, 0.02, 22.2], [-0.04, 5.58, 22.27], [-2.03, 1.2, 23.77], [-2.0, 4.1, 23.63], [-0.01, 5.56, 24.99], [-2.05, 2.89, 24.97], [-0.01, 2.54, 25.16], [-1.96, 4.0, 26.37], [-6.03, 4.23, 6.91], [-4.01, 5.64, 7.94], [-6.0, 3.03, 8.16], [-4.04, 2.67, 8.08], [-6.03, 4.16, 9.57], [-6.05, 1.24, 9.42], [-4.0, 2.82, 10.94], [-5.95, 0.08, 10.88], [-4.06, 5.61, 10.88], [-6.04, 1.34, 12.3], [-6.03, 4.17, 12.34], [-3.99, 5.66, 13.73], [-5.96, 2.89, 13.73], [-4.06, 2.77, 13.73], [-6.03, 4.17, 15.13], [-6.04, 1.34, 15.16], [-4.0, 2.83, 16.56], [-5.96, 0.05, 16.56], [-4.05, 5.6, 16.56], [-6.04, 1.34, 17.95], [-6.03, 4.17, 17.99], [-3.99, 5.66, 19.39], [-5.96, 2.89, 19.39], [-4.06, 2.77, 19.39], [-6.03, 4.18, 20.83], [-6.02, 1.34, 20.9], [-4.01, 2.78, 22.18], [-5.98, 0.02, 22.2], [-4.04, 5.56, 22.29], [-6.02, 1.19, 23.76], [-6.04, 4.1, 23.63], [-4.01, 5.51, 25.11], [-6.02, 2.89, 24.96], [-4.01, 2.61, 25.04], [-6.06, 4.02, 26.35], [-5.98, 3.39, 39.17], [-3.6, 0.55, 37.61], [-7.4, 0.56, 37.56], [-4.0, 3.39, 37.68], [-1.31, 3.39, 36.13], [-5.36, 3.39, 35.54], [-7.64, 0.55, 33.94], [-3.63, 0.56, 33.94], [-7.64, 3.39, 33.94], [-5.95, 3.33, 31.72], [-1.86, 3.33, 32.13], [-3.72, 0.36, 30.12], [-7.86, 0.52, 30.29], [-3.78, 3.66, 30.61], [0.0, 3.38, 28.03]], "relaxed_positions_A": [[-2.03, 4.23, 6.91], [-0.0, 5.64, 7.94], [-2.0, 3.03, 8.16], [-0.04, 2.67, 8.08], [-2.03, 4.16, 9.57], [-2.04, 1.24, 9.42], [0.0, 2.82, 10.94], [-1.94, 0.08, 10.88], [-0.06, 5.61, 10.88], [-2.04, 1.34, 12.3], [-2.03, 4.17, 12.34], [0.01, 5.66, 13.73], [-1.95, 2.89, 13.73], [-0.06, 2.77, 13.73], [-2.03, 4.17, 15.13], [-2.04, 1.34, 15.16], [0.0, 2.83, 16.56], [-1.96, 0.05, 16.56], [-0.05, 5.6, 16.56], [-2.04, 1.34, 17.95], [-2.03, 4.17, 17.99], [0.01, 5.66, 19.39], [-1.95, 2.89, 19.39], [-0.06, 2.77, 19.39], [-2.03, 4.18, 20.81], [-2.03, 1.35, 20.88], [-0.0, 2.78, 22.19], [-1.99, 0.02, 22.2], [-0.05, 5.58, 22.27], [-2.05, 1.2, 23.76], [-2.02, 4.11, 23.63], [-0.01, 5.58, 25.02], [-2.01, 2.89, 24.96], [-0.07, 2.57, 25.14], [-2.03, 4.0, 26.37], [-6.03, 4.23, 6.91], [-4.01, 5.64, 7.94], [-6.0, 3.03, 8.16], [-4.04, 2.67, 8.08], [-6.03, 4.16, 9.57], [-6.05, 1.24, 9.42], [-4.0, 2.82, 10.94], [-5.95, 0.08, 10.88], [-4.06, 5.61, 10.88], [-6.04, 1.34, 12.3], [-6.03, 4.17, 12.34], [-3.99, 5.66, 13.73], [-5.96, 2.89, 13.73], [-4.06, 2.77, 13.73], [-6.03, 4.17, 15.13], [-6.04, 1.34, 15.16], [-4.0, 2.83, 16.56], [-5.96, 0.05, 16.56], [-4.05, 5.6, 16.56], [-6.04, 1.34, 17.95], [-6.03, 4.17, 17.99], [-3.99, 5.66, 19.39], [-5.96, 2.89, 19.39], [-4.06, 2.77, 19.39], [-6.03, 4.19, 20.81], [-6.03, 1.35, 20.88], [-4.0, 2.77, 22.19], [-5.98, 0.01, 22.2], [-4.05, 5.57, 22.28], [-6.05, 1.2, 23.76], [-6.03, 4.1, 23.62], [-4.02, 5.52, 25.14], [-5.97, 2.89, 24.95], [-4.05, 2.6, 25.04], [-6.09, 4.0, 26.34], [-5.98, 3.4, 38.99], [-3.6, 0.56, 37.43], [-7.4, 0.57, 37.38], [-4.01, 3.4, 37.5], [-1.31, 3.4, 35.95], [-5.36, 3.4, 35.36], [-7.64, 0.57, 33.76], [-3.64, 0.57, 33.76], [-7.64, 3.4, 33.76], [-5.83, 3.34, 31.59], [-1.8, 3.34, 31.95], [-3.66, 0.37, 29.84], [-7.83, 0.57, 30.11], [-3.71, 3.7, 30.4], [-0.05, 3.41, 27.95]], "largest_force_eV_per_A": 0.049}, "notes_on_the_results": {"warnings": ["BaTiO₃'s bare levels, and so the dipole, are those of its partly filled plane, and may be far from a real surface's. So may the line-up, where the crystals hardly bond.", "The Fermi level has reached r²SCAN's own conduction band, whose carriers hold it back, so the barriers are less sure. The edges are read just behind the relaxed atoms.", "Ba₃SnO has few states at its Fermi level, which its faces, strain or doping can therefore move, and it's calculated without spin–orbit coupling. On this k-mesh its slab shows a gap of 0.52 eV, within which that level is unsure, and the standard errors allow half of it.", "The joined cell has rearranged, moving an atom of Ba in Ba₃SnO by 2.4 Å, and another search could end elsewhere.", "The crystals have begun to react or mix, and the values include that. These atoms have lost at least half of their shortest bonds to their own crystal, and are bonded to the other: 1 Ba of Ba₃SnO (from O to O).", "Alone, the slab of Ba₃SnO has rearranged, moving an atom of Ba by 3.8 Å. Its bare levels are that slab's, and the work is measured against it.", "In the joined cell, through much of the slab of Ba₃SnO, some distances between neighbours have changed by about 0.3 Å beyond any strain, so it may no longer have the structure that is named."]}, "run_times": ["structure search with the learned potential PET-MAD and D3 (85 atoms): 209 s on 16 vCPUs (AMD EPYC).", "r²SCAN+rVV10 potentials and edges of a bulk crystal in our DFT code (5 atoms): 8 s on 16 vCPUs (Intel Xeon).", "HSE06 band edges of a bulk crystal in our DFT code (5 atoms): 6 s on 16 vCPUs (AMD EPYC).", "r²SCAN+rVV10 relaxation of a slab in our DFT code, 3 runs (15 to 85 atoms): 24 to 203 s each on 16 vCPUs (Intel Xeon).", "r²SCAN+rVV10 single point of a slab in our DFT code (85 atoms): 305 s on 60 vCPUs (Intel Xeon).", "r²SCAN+rVV10 single point of a slab in our DFT code, 2 runs (15 to 70 atoms): 73 to 776 s each on 16 vCPUs (Intel Xeon)."]}